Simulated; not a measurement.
{"series": "Guests on sites of Ga at the prismatic stacking fault on (1 1 -2 0), with a shift of 1/2[1 -1 0 1] in wurtzite GaN", "what_changes": "the guest", "about": "These values are gathered from the members' own records, and the series may have further members that aren't given here. A pair of members is compared in the methods that have both. The methods disagree on it if two put it in opposite orders, each by more than any stated margin, and it's otherwise too close to tell if one is within that margin. Signs are counted likewise. A percentage is null where the mean size is within the margin. Agreement between methods doesn't show that they're right.", "quantities": [{"quantity": "the segregation energy on the site nearest the fault's middle, in eV", "methods_and_checks": ["Each energy is against a site far from the fault, and is negative where the fault binds the guest. r²SCAN relaxed a member in the DFT code, with plane waves and PAW, and any other functional is a single point on that structure, scaled to its own volume but for HSE06 and TASK. No segregation energy has been checked against a measurement."], "members": [{"member": "Be on a site of Ga, at a charge of −1", "r2SCAN": -0.073, "HSE06": -0.089, "PBEsol": -0.063}, {"member": "B on a site of Ga, neutral", "r2SCAN": -0.059, "HSE06": -0.09, "PBEsol": -0.048}, {"member": "Mg on a site of Ga, at a charge of −1", "r2SCAN": -0.146, "HSE06": -0.135, "PBEsol": -0.136}, {"member": "Al on a site of Ga, neutral", "r2SCAN": 0.019, "HSE06": 0.009, "PBEsol": 0.01}, {"member": "Si on a site of Ga, at a charge of +1", "PBEsol": 0.021}, {"member": "Ca on a site of Ga, at a charge of −1", "r2SCAN": -0.488, "HSE06": -0.446, "PBEsol": -0.438}, {"member": "Sc on a site of Ga, neutral", "r2SCAN": -0.181, "HSE06": -0.165, "PBEsol": -0.173}, {"member": "Ti on a site of Ga, at a charge of +1", "r2SCAN": -0.094, "HSE06": -0.09, "PBEsol": -0.107}, {"member": "Mn on a site of Ga, at a charge of −1", "r2SCAN": -0.228, "HSE06": -0.203, "PBEsol": -0.199}, {"member": "Fe on a site of Ga, neutral", "r2SCAN": -0.126, "HSE06": -0.108, "PBEsol": -0.136}, {"member": "Zn on a site of Ga, at a charge of −1", "r2SCAN": -0.142, "HSE06": -0.134, "PBEsol": -0.118}, {"member": "Ge on a site of Ga, at a charge of +1", "r2SCAN": 0.039, "HSE06": 0.036}, {"member": "As on a site of Ga, neutral", "note": "The guest or a neighbour lies off its site at the reference, and that form feels its images.", "r2SCAN": -1.121, "HSE06": -1.083, "PBEsol": -1.126}, {"member": "Y on a site of Ga, neutral", "r2SCAN": -0.351, "HSE06": -0.315, "PBEsol": -0.309}, {"member": "Zr on a site of Ga, at a charge of +1", "r2SCAN": -0.118, "HSE06": -0.105, "PBEsol": -0.118}, {"member": "Cd on a site of Ga, at a charge of −1", "r2SCAN": -0.323, "HSE06": -0.284, "PBEsol": -0.273}, {"member": "In on a site of Ga, neutral", "r2SCAN": -0.132, "HSE06": -0.105, "PBEsol": -0.116}, {"member": "Sn on a site of Ga, at a charge of +1", "r2SCAN": -0.038, "HSE06": -0.015, "PBEsol": -0.044}, {"member": "Sb on a site of Ga, neutral", "note": "The guest or a neighbour lies off its site at the reference, and that form feels its images.", "r2SCAN": -1.652, "HSE06": -1.614, "PBEsol": -1.521}]}, {"quantity": "the segregation energy on the next site, 2.5 Å from the fault's middle, in eV", "methods_and_checks": ["Each energy is against a site far from the fault, and is negative where the fault binds the guest. r²SCAN relaxed a member in the DFT code, with plane waves and PAW, and any other functional is a single point on that structure, scaled to its own volume but for HSE06 and TASK. No segregation energy has been checked against a measurement."], "members": [{"member": "Be on a site of Ga, at a charge of −1", "r2SCAN": -0.064, "HSE06": -0.065, "PBEsol": -0.064}, {"member": "B on a site of Ga, neutral", "r2SCAN": -0.28, "HSE06": -0.283, "PBEsol": -0.271}, {"member": "Mg on a site of Ga, at a charge of −1", "r2SCAN": 0.152, "HSE06": 0.154, "PBEsol": 0.147}, {"member": "Al on a site of Ga, neutral", "r2SCAN": -0.055, "HSE06": -0.054, "PBEsol": -0.047}, {"member": "Si on a site of Ga, at a charge of +1", "r2SCAN": -0.208, "HSE06": -0.208, "PBEsol": -0.194}, {"member": "Ca on a site of Ga, at a charge of −1", "r2SCAN": 0.355, "HSE06": 0.355, "PBEsol": 0.326}, {"member": "Sc on a site of Ga, neutral", "r2SCAN": 0.096, "HSE06": 0.094, "PBEsol": 0.084}, {"member": "Ti on a site of Ga, at a charge of +1", "r2SCAN": -0.098, "HSE06": -0.104, "PBEsol": -0.1}, {"member": "Mn on a site of Ga, at a charge of −1", "r2SCAN": 0.184, "HSE06": 0.196, "PBEsol": 0.151}, {"member": "Fe on a site of Ga, neutral", "r2SCAN": 0.01, "HSE06": 0.009, "PBEsol": -0.003}, {"member": "Zn on a site of Ga, at a charge of −1", "r2SCAN": 0.145, "HSE06": 0.15, "PBEsol": 0.131}, {"member": "Ge on a site of Ga, at a charge of +1", "r2SCAN": -0.121, "HSE06": -0.122, "PBEsol": -0.114}, {"member": "As on a site of Ga, neutral", "note": "The guest or a neighbour lies off its site at the reference, and that form feels its images."}, {"member": "Y on a site of Ga, neutral", "r2SCAN": 0.231, "HSE06": 0.228, "PBEsol": 0.209}, {"member": "Zr on a site of Ga, at a charge of +1", "r2SCAN": 0.021, "PBEsol": 0.013}, {"member": "Cd on a site of Ga, at a charge of −1", "r2SCAN": 0.327, "HSE06": 0.323, "PBEsol": 0.298}, {"member": "In on a site of Ga, neutral", "r2SCAN": 0.169, "HSE06": 0.165, "PBEsol": 0.157}, {"member": "Sn on a site of Ga, at a charge of +1", "r2SCAN": 0.036, "HSE06": 0.034, "PBEsol": 0.033}, {"member": "Sb on a site of Ga, neutral", "note": "The guest or a neighbour lies off its site at the reference, and that form feels its images."}]}]}